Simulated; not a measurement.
{"property": "segregation of a dopant, solute or vacancy to a planar fault", "host": "W", "host_structure": "bcc", "fault": "top of the slip by 1/2[1 -1 1] on (1 1 0)", "guest": "Mn on a site of W", "series": ["Guests on sites of W at the top of the slip by 1/2[1 -1 1] on (1 1 0) in bcc W"], "definition": "A segregation energy is that of the cell with the guest at a site, less that with it at the reference, 10.2 Å from the fault's middle. A negative one means that the fault binds the guest. The crystal has slipped by 0.50 of the vector, where its energy is highest, so a negative one lowers the barrier to slip.", "method": "r²SCAN, with plane waves and PAW, in a fixed periodic cell of 120 sites, in which the faults lie 23 Å apart and the guest 9.0 Å from its images. The learned potential PET-MAD, which knows no charge, relaxed 15 starts, with the guest or its neighbours pushed off each site. r²SCAN relaxed every atom, from each ideal site, keeping each start's symmetry, with each atomic plane's centre held sideways. The plane waves faded out smoothly about a cutoff of 480 eV, with Gaussian smearing of 0.2 eV, and energies are taken to zero width. It was relaxed on 4×3×1 k-points, and its energy is on 7×6×2 (generalised). The DFT code's search for lower electronic states ran on each final structure, on the coarser mesh, and included magnetic ones. PBEsol and RPBE repeated the main sites as single points on r²SCAN's structures, at 360 and 360 eV. The structures were scaled by 0.995 for PBEsol and 1.009 for RPBE, which brings the pure host to that functional's own volume. There is no spin–orbit coupling, and no vibration or temperature. Neighbours are listed out to 3.35 Å, or to 1.22 times the nearest one's distance if that is more.", "known_errors": "These segregation energies haven't been checked against measurements. Wider or longer cells, or denser k-meshes, moved the energies of ten substitutional solutes in nonmagnetic elemental metals by 0.005 eV (5%) on average, and at most by 0.02. Larger cells weren't tried in compounds. A search with three times the starts and no symmetry changed one of 13 cases drawn at random, none of them an interstitial, by over 0.01 eV. That was Ni in TiN, by 0.06, which can leave its site in several directions. A metal's expansion is an estimate, corrected by the finer mesh's stress and a guessed stiffness, and can differ by 0.05 Å from its relaxed structure's.", "doubts": ["Some of these results are doubtful; see the notes after them."], "segregation_energy_on_the_site_nearest_the_fault's_middle_eV": {"r2SCAN": -0.501, "PBEsol": -0.399, "RPBE": -0.41}, "agreement": "The methods agree on the sign. They span 0.102, or 23% of their mean size.", "sites": [{"height_ang": -1.22, "segregation_energy_eV": {"r2SCAN": -0.501, "PBEsol": -0.399, "RPBE": -0.41}, "r2SCAN": {"without_the_guest": {"neighbours_ang": "6 W at 2.744, 2 W at 2.796, 4 W at 3.169", "bader_charge_e": 0.0}, "neighbours_ang": "2 W at 2.719, 2 W at 2.745, 1 W at 2.755, 1 W at 2.760, 2 W at 2.773, 2 W at 3.120, 2 W at 3.132", "move_off_the_site_ang": 0.03, "bader_charge_e": 0.33, "moment_muB": 3.22, "segregation_on_the_coarser_mesh_eV": -0.52}}, {"height_ang": -3.46, "segregation_energy_eV": {"r2SCAN": -0.035, "PBEsol": -0.068, "RPBE": -0.047}, "r2SCAN": {"without_the_guest": {"neighbours_ang": "2 W at 2.738, 6 W at 2.744, 2 W at 3.164, 4 W at 3.169", "bader_charge_e": 0.0}, "neighbours_ang": "2 W at 2.733, 4 W at 2.745, 2 W at 2.754, 3 W at 3.134, 1 W at 3.138, 2 W at 3.147", "move_off_the_site_ang": 0.01, "bader_charge_e": 0.35, "moment_muB": 3.06, "segregation_on_the_coarser_mesh_eV": -0.027}}, {"height_ang": -5.69, "segregation_energy_eV": {"r2SCAN": 0.042}, "r2SCAN": {"without_the_guest": {"neighbours_ang": "2 W at 2.738, 6 W at 2.744, 4 W at 3.166, 2 W at 3.169", "bader_charge_e": 0.0}, "neighbours_ang": "3 W at 2.739, 5 W at 2.744, 4 W at 3.140, 2 W at 3.147", "move_off_the_site_ang": 0.0, "bader_charge_e": 0.36, "moment_muB": 3.08, "segregation_on_the_coarser_mesh_eV": 0.048}}, {"height_ang": -7.93, "segregation_energy_eV": {"r2SCAN": 0.024}, "r2SCAN": {"without_the_guest": {"neighbours_ang": "8 W at 2.745, 6 W at 3.169", "bader_charge_e": 0.0}, "neighbours_ang": "7 W at 2.744, 1 W at 2.748, 5 W at 3.143, 1 W at 3.148", "move_off_the_site_ang": 0.0, "bader_charge_e": 0.36, "moment_muB": 3.1, "segregation_on_the_coarser_mesh_eV": 0.038}}, {"height_ang": -10.18, "role": "the reference", "stands_at_eV": 0.0, "r2SCAN": {"without_the_guest": {"neighbours_ang": "8 W at 2.744, 6 W at 3.169", "bader_charge_e": 0.0}, "neighbours_ang": "3 W at 2.741, 5 W at 2.746, 3 W at 3.141, 3 W at 3.147", "move_off_the_site_ang": 0.0, "bader_charge_e": 0.37, "moment_muB": 3.1}}], "change_in_the_fault's_energy_for_each_percent_of_those_sites_mJ_per_m2": {"about": "It's an estimate for dilute guests spread at random, with no segregation. One part sums the energies on the 6 atomic planes of W nearest the fault, and is uncertain by about 3.2, from the reference alone. The other is from the clean fault's energies in the DFT code under biaxial strains of ±2%, as each per cent changes the lattice by −0.046%, taken as alike along all axes.", "r2SCAN": -23.1, "its_parts": {"from_the_sites": -22.3, "from_the_lattice": -0.9}}, "relaxation_volume_at_the_reference_from_the_cell's_pressure_r2SCAN_ang3": -2.2, "clean_fault_r2SCAN": {"energy_mJ_per_m2": 1942, "expansion_along_the_normal_ang": 0.18, "volume_for_each_site_ang3": 16.04}, "perfect_crystal_r2SCAN": {"space_group": "Im-3m (229)", "unstrained_cell_to_which_the_indices_refer": {"a_ang": 3.169, "b_ang": 3.169, "c_ang": 3.169, "alpha": 90.0, "beta": 90.0, "gamma": 90.0}, "bulk_modulus_at_fixed_shape_and_sites_GPa": 319}, "structures_r2SCAN": {"about": "The atoms are those nearest the guest, in Å from it, with z along the fault's normal.", "cell_ang": [[7.318, -5.175, 0.0], [1.83, 10.35, 0.0], [0.457, -1.294, 22.59]], "at_a_height_of_-1.22_ang": ["Mn 0.000 0.000 0.000", "W 0.917 1.295 -2.207", "W -0.918 -1.299 -2.207", "W 2.744 -0.005 0.048", "W -2.745 -0.001 0.047", "W -0.925 2.595 0.035", "W 0.924 -2.601 0.033", "W 1.369 -0.014 2.410", "W -1.373 0.008 2.411", "W -1.813 1.278 -2.194", "W 1.811 -1.283 -2.194", "W 1.804 2.558 0.029", "W -1.805 -2.561 0.029", "W 0.466 2.597 2.470", "W -0.468 -2.602 2.470", "W -2.282 2.572 2.456", "W 2.283 -2.575 2.452", "W 0.000 -0.002 -4.444", "W -0.003 3.878 -2.207", "W 3.659 1.289 -2.206", "W 0.002 -3.882 -2.207", "W -3.661 -1.294 -2.207", "W 3.659 -2.588 0.016", "W 3.204 2.584 2.457", "W -3.204 -2.588 2.459", "W 4.121 -0.001 2.471", "W -0.456 1.286 4.690", "W 0.456 -1.291 4.690"], "at_the_reference": ["Mn 0.000 0.000 0.000", "W 0.915 1.292 -2.236", "W -0.917 2.585 0.002", "W -0.917 -1.297 -2.235", "W 2.745 -0.004 0.002", "W 0.915 1.292 2.243", "W 0.914 -2.589 0.002", "W -0.917 -1.296 2.243", "W -2.748 0.000 0.002", "W -1.816 1.281 -2.218", "W 1.814 -1.285 -2.218", "W 1.815 2.566 0.002", "W -1.817 1.282 2.226", "W 1.815 -1.286 2.226", "W -1.817 -2.570 0.002", "W -0.002 3.878 -2.233", "W 3.657 1.290 -2.233", "W -0.001 -0.002 -4.476", "W -3.660 -1.294 -2.233", "W 0.000 -3.882 -2.233", "W 3.658 1.290 2.241", "W -0.002 3.878 2.241", "W -0.001 -0.002 4.480", "W 0.000 -3.881 2.241", "W -3.660 -1.294 2.241", "W 3.658 -2.590 0.002"]}, "notes_on_the_results": {"doubts": ["In PBEsol the largest moments at the main sites are 2.0, 2.22 and 1.73 μB, unlike r²SCAN's, so its energies are of another magnetic state."]}, "run_times": ["r²SCAN relaxation of the perfect crystal, in the DFT code (1 atoms): 11 s on 8 vCPUs (AMD EPYC).", "r²SCAN single points of the perfect crystal, in the DFT code (10 atoms): 65 s on 8 vCPUs (AMD EPYC).", "r²SCAN relaxations and single points along a slip, in the DFT code (10 atoms): 634 s on 16 vCPUs (AMD EPYC).", "a search of a guest's sites and forms on the learned potential PET-MAD (120 atoms): 79 s on 16 vCPUs (AMD EPYC).", "r²SCAN runs of the wide cell without a guest, in the DFT code, 2 runs (120 atoms): 611 to 864 s each on 16 vCPUs (AMD EPYC, AMD EPYC 9755).", "r²SCAN relaxation and single point of a guest at one site, in the DFT code, 3 runs (120 atoms): 68 to 69 s each on one H100.", "r²SCAN relaxation and single point of a guest at one site, in the DFT code, 2 runs (120 atoms): 1,669 to 1,906 s each on 32 vCPUs (AMD EPYC 9755).", "PBEsol search for the perfect crystal's volume, in the DFT code (1 atoms): 5 s on 8 vCPUs (AMD EPYC).", "PBEsol single points on r²SCAN's structures, in the DFT code, 3 runs (120 atoms): 30 to 33 s each on one H100.", "RPBE search for the perfect crystal's volume, in the DFT code (1 atoms): 5 s on 8 vCPUs (AMD EPYC).", "RPBE single points on r²SCAN's structures, in the DFT code, 3 runs (120 atoms): 31 s each on one H100."]}